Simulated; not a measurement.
{"formula": "La3PtN", "space_group": "Pnma", "property": "Bader charges", "method": {"name": "r²SCAN, with Bader's analysis of the density", "program": "our DFT code", "known_error": "In our tests on over 100 crystals, our DFT code's and VASP's mean charges of an element differed by 0.01 e in the median, and by about 0.3 e at most, in perchlorates, where our DFT code's match a calculation with all the electrons."}, "notes": ["A Bader charge is not an oxidation state: in a salt it's usually smaller, and in an alloy it also counts how the atoms share the space.", "Our own script averages the atoms' charges, and gives any maximum of the density on a bond between two like atoms of a non-metal or metalloid to those atoms.", "Electrons between the atoms, as in an electride, count as an atom's unless the density has a maximum there.", "The values leave out spin–orbit coupling."], "structure": {"cell": {"a": 7.208, "b": 9.974, "c": 6.887}, "sites": [["La", "4c", 0.0371, 0.25, 0.0991], ["La", "8d", 0.1929, 0.0521, 0.6931], ["Pt", "4c", 0.4272, 0.25, 0.9686], ["N", "4a", 0, 0, 0]], "relaxed_in": "r²SCAN", "starting_structure": "a guess, made by putting other elements into another crystal's structure, and relaxing or resizing it with learned potentials"}, "values": {"mean_charges_e": {"La": 1.37, "Pt": -2.29, "N": -1.82}, "mean_basin_volumes_Å3": {"La": 23.8, "Pt": 36.5, "N": 15.8}}, "ground_state": {"method": "r²SCAN", "program": "our DFT code", "energy_above_hull_meV_per_atom": 0, "magnetic_order": "none"}, "run_times": {"this_property": ["Our DFT code, r²SCAN single point with Bader charges (20 atoms, 200 k-points): 26 s on 16 vCPUs (AMD EPYC)."]}}